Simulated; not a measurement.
{"material": "Fm-3m Cu(111) on I4₁/amd HfSiO₄(100)", "family": "metals on semiconductors and insulators", "design": {"substrate": "HfSiO4", "film": "Cu", "fit": 1}, "method": "One abrupt interface between two stoichiometric slabs in vacuum, at 0 K, with the film strained to the substrate. Indices are on the axes of each space group's standard setting. Each crystal was relaxed beforehand in r²SCAN+rVV10 in VASP. The learned potential PET-MAD ranked its faces and endings, and with D3 chose the arrangement, and but for magnetic metals and some other magnets set the film's thinning and inner displacements and each slab's far face, which DFT holds as they are. r²SCAN+rVV10 in our DFT code (PAW, 480 eV, dipole correction) relaxed up to 6 Å on each side of the interface, and the same atoms of each slab alone, for up to three pairs of endings. The values are those of the pair with the highest work of separation less the cost of its two cuts, which is the potential's less what the bare slabs gain in DFT. Band edges are those of the unstrained bulk crystals in HSE06, plus any spin–orbit shift from r²SCAN in VASP, lined up by the atoms' potentials in each slab's middle, and followed to the interface along any field there.", "check_against_measurements": {"summary": "The barriers were compared with published measurements on 249 pairs, whatever face was measured and with a pair's two barriers related by its measured gap, and were 0.45 eV off for electrons and 0.53 for holes (root mean square), with the largest misses on wide gaps. Their differences between two substrates under one metal beat predicting none, though for electrons only narrowly without the gaps of over 5 eV, but those between two metals on one substrate didn't: they were 0.44 eV off against 0.38, though 70% of those measured at 0.2 eV or more had the right sign. The works were compared with those of 62 pairs, mostly from liquid drops on ceramics or glass and then raised by 28% (the median by which the solid metals' calculated surface energies exceed their liquids' measured surface tensions), and were 0.76 J/m² too high on average, most of all on nitrides, SiC and diamond, and their differences were worse than predicting none (1.04 against 0.54 J/m²). The dipole is unchecked. Where two metals' barriers were calculated to differ by 0.65 eV or more, the measured difference was typically a third of that, so a ranking of metals is the calculation's, and may not hold in real contacts. The 25 electron barriers that were calculated at 0.6 eV or less, with 1.5 eV or more for holes, were 0.5 eV too low on average. About a fifth of the library was added after this comparison: most of its magnets, ordered alloys and semimetals, every crystal of over 24 atoms, and those with Pr, Nd or a noble gas. Eleven electron barriers with those metals, seven of them Cr's, were then 0.77 eV off, or 0.43 without Cr on BN, which was 2.2 eV too low. Three more were stopped unfinished.", "properties": {"electron barrier": {"bar": "missed, with an error in a change of substrate of 0.63 eV, against a bar of 0.40 and 1.31 for predicting no change", "least_change_taken_as_resolved": "0.65 eV"}, "hole barrier": {"bar": "missed, with an error in a change of substrate of 0.80 eV, against a bar of 0.40 and 1.71 for predicting no change", "least_change_taken_as_resolved": "0.8 eV"}}, "failed": {"a barrier's change between two metals on one substrate": "an error of 0.44 eV, against a bar of 0.40 and 0.38 for predicting no change", "work of separation": "an error in a change of 1.04 J/m², against a bar of 0.45 and 0.54 for predicting no change"}}, "warnings": ["Nothing tests how far the two crystals would react in time, or whether this interface could be grown. Other faces, endings or oxygen contents can give very different values."], "caution": "Some of these results are doubtful; see the notes after them.", "substrate": {"formula": "HfSiO4", "space_group": "I4_1/amd", "lattice_lengths_A": [6.557, 6.557, 5.963], "face": "(100)", "cells_in_the_ending": 1, "outer_planes_before_relaxing": "O₂, Hf₂Si₂O₄ at 1.2 Å, O₂ at 2.4 Å", "on_the_relaxed_bare_face": "each element's outermost atom lies at a depth of 0.0 Å for O, 1.1 Å for Si and 1.2 Å for Hf", "hse06_gap_eV": 7.29, "r2scan_rvv10_gap_without_spin_orbit_coupling_eV": 6.06, "spin_orbit_coupling_included": true, "bare_ionisation_energy_eV": 9.15, "bare_electron_affinity_eV": 1.86}, "film": {"formula": "Cu", "space_group": "Fm-3m", "lattice_lengths_A": [3.569, 3.569, 3.569], "face": "(111)", "cells_in_the_ending": 1, "outer_planes_before_relaxing": "Cu, Cu at 2.1 Å", "note": "The lattice lengths are the unstrained crystal's, and the bare levels the strained film's.", "bare_work_function_eV": 4.89}, "fit": "14 cells of Cu(111) on 2 of HfSiO₄(100), with [2-31] along [010], in 78.2 Å² and 228 atoms; the film is strained by +3.1% and −1.8% in the plane and −0.2% along its normal", "values": {"electron_barrier_eV": 2.69, "hole_barrier_eV": 4.6, "work_of_separation_J_per_m2": 0.89, "shortest_distance_across_A": 1.98, "interface_dipole_eV": 0.34}, "standard_errors": {}, "definitions": {"electron_barrier_eV": "The substrate's conduction edge less the Fermi level.", "hole_barrier_eV": "The Fermi level less the substrate's valence edge.", "work_of_separation_J_per_m2": "The energy to part the interface into two relaxed slabs, with the film still strained.", "shortest_distance_across_A": "The shortest distance between an atom of the substrate and one of the film.", "interface_dipole_eV": "How far joining raises the film's levels against the substrate's, from where a common vacuum level puts them."}, "search": ["the learned potential PET-MAD, with D3's dispersion, relaxed 32 placings, and has a work of separation of 1.07 J/m² for this one", "HfSiO₄ ends, before relaxing and in one cell of its face, in O₂, Hf₂Si₂O₄ at 1.2 Å, O₂ at 2.4 Å"], "other_endings": [], "bonding": "shortest distance across 1.98 Å (Cu–O, the film's atom first); contacts within 1.17 times their covalent radii and 0.7 Å of both atoms' shortest: Cu–O 5.1 per nm² at 1.98–2.10 Å, Cu–Hf 7.7 per nm² at 3.17–3.57 Å", "structure": {"cell_A": [[0.0, 6.557, 0.0], [-11.925, 0.0, 0.0], [0.0, 0.0, 44.8]], "symbols": "O O Hf Hf Si Si O O O O O O O O Hf Hf Si Si O O O O O O O O Hf Hf Si Si O O O O O O O O Hf Hf Si Si O O O O O O O O Hf Hf Si Si O O O O O O O O Hf Hf Si Si O O O O O O O O Hf Hf Si Si O O O O O O O O Hf Hf Si Si O O O O O O O O Hf Hf Si Si O O O O O O O O Hf Hf Si Si O O O O O O O O Hf Hf Si Si O O O O O O O O Hf Hf Si Si O O O O O O Cu Cu Cu Cu Cu Cu Cu Cu Cu Cu Cu Cu Cu Cu Cu Cu Cu Cu Cu Cu Cu Cu Cu Cu Cu Cu Cu Cu Cu Cu Cu Cu Cu Cu Cu Cu Cu Cu Cu Cu Cu Cu Cu Cu Cu Cu Cu Cu Cu Cu Cu Cu Cu Cu Cu Cu Cu Cu Cu Cu Cu Cu Cu Cu Cu Cu Cu Cu Cu Cu Cu Cu Cu Cu Cu Cu Cu Cu Cu Cu Cu Cu Cu Cu", "substrate_atoms": 144, "positions_from_the_learned_potential_A": [[-1.24, 3.28, 7.02], [-0.25, 0.0, 7.02], [-4.54, 6.56, 8.25], [-2.91, 3.28, 8.25], [-6.0, 3.28, 8.08], [-1.46, 6.55, 8.08], [-4.85, 2.09, 8.07], [-2.6, 1.18, 8.07], [-4.85, 4.46, 8.07], [-2.6, 5.37, 8.07], [-0.48, 6.56, 9.42], [-1.02, 3.28, 9.43], [-4.08, 6.56, 10.27], [-3.38, 3.28, 10.27], [-1.47, 3.28, 11.48], [-5.98, 6.56, 11.48], [-2.99, 6.56, 11.48], [-4.46, 3.28, 11.49], [-1.92, 5.34, 11.49], [-5.53, 4.49, 11.49], [-1.92, 1.21, 11.49], [-5.54, 2.06, 11.49], [-3.4, 3.28, 12.7], [-4.06, 6.56, 12.7], [-1.08, 3.28, 13.55], [-0.41, 6.56, 13.55], [-4.47, 6.56, 14.76], [-2.98, 3.28, 14.76], [-5.96, 3.28, 14.76], [-1.49, 6.56, 14.76], [-4.89, 2.07, 14.76], [-2.57, 1.21, 14.76], [-4.89, 4.49, 14.76], [-2.57, 5.34, 14.76], [-0.41, 0.0, 15.98], [-1.08, 3.28, 15.98], [-4.06, 6.56, 16.83], [-3.4, 3.28, 16.83], [-1.49, 3.28, 18.04], [-5.96, 6.56, 18.04], [-2.98, 6.56, 18.04], [-4.47, 3.28, 18.04], [-1.9, 5.34, 18.04], [-5.55, 4.49, 18.04], [-1.9, 1.21, 18.04], [-5.55, 2.07, 18.04], [-3.4, 3.28, 19.26], [-4.06, 6.56, 19.26], [-1.08, 3.28, 20.11], [-0.41, 6.56, 20.11], [-4.46, 0.0, 21.29], [-2.99, 3.28, 21.29], [-5.96, 3.28, 21.31], [-1.49, 0.0, 21.31], [-4.89, 2.07, 21.33], [-2.56, 1.21, 21.33], [-4.9, 4.49, 21.34], [-2.56, 5.35, 21.34], [-0.42, 0.01, 22.55], [-1.07, 3.28, 22.55], [-4.05, 0.0, 23.39], [-3.4, 3.28, 23.39], [-1.5, 3.28, 24.56], [-5.95, 6.56, 24.56], [-2.99, 0.0, 24.63], [-4.46, 3.28, 24.63], [-1.89, 5.36, 24.64], [-5.56, 4.48, 24.64], [-1.9, 1.21, 24.64], [-5.56, 2.07, 24.64], [-3.34, 3.29, 25.81], [-4.11, 0.0, 25.81], [-7.2, 3.28, 7.02], [-6.21, 0.0, 7.02], [-10.51, 6.56, 8.25], [-8.87, 3.28, 8.25], [-0.04, 3.28, 8.08], [-7.42, 6.55, 8.08], [-10.82, 2.09, 8.07], [-8.56, 1.18, 8.07], [-10.82, 4.46, 8.07], [-8.56, 5.37, 8.07], [-6.44, 6.56, 9.42], [-6.98, 3.28, 9.43], [-10.04, 6.56, 10.27], [-9.34, 3.28, 10.27], [-7.43, 3.28, 11.48], [-0.02, 6.56, 11.48], [-8.95, 6.56, 11.48], [-10.43, 3.28, 11.49], [-7.88, 5.34, 11.49], [-11.5, 4.49, 11.49], [-7.88, 1.21, 11.49], [-11.5, 2.06, 11.49], [-9.36, 3.28, 12.7], [-10.02, 6.56, 12.7], [-7.04, 3.28, 13.55], [-6.38, 6.56, 13.55], [-10.43, 6.56, 14.76], [-8.94, 3.28, 14.76], [-11.92, 3.28, 14.76], [-7.45, 6.56, 14.76], [-10.85, 2.07, 14.76], [-8.53, 1.21, 14.76], [-10.85, 4.49, 14.76], [-8.53, 5.34, 14.76], [-6.38, 0.0, 15.98], [-7.04, 3.28, 15.98], [-10.02, 6.56, 16.83], [-9.36, 3.28, 16.83], [-7.45, 3.28, 18.04], [-11.92, 6.56, 18.04], [-8.94, 6.56, 18.04], [-10.43, 3.28, 18.04], [-7.87, 5.34, 18.04], [-11.51, 4.49, 18.04], [-7.87, 1.21, 18.04], [-11.51, 2.07, 18.04], [-9.36, 3.28, 19.26], [-10.02, 6.56, 19.26], [-7.04, 3.28, 20.11], [-6.38, 6.56, 20.11], [-10.42, 0.0, 21.29], [-8.95, 3.28, 21.29], [-0.0, 3.28, 21.31], [-7.45, 6.56, 21.31], [-10.86, 2.07, 21.33], [-8.52, 1.21, 21.33], [-10.86, 4.5, 21.33], [-8.52, 5.34, 21.33], [-6.38, 0.0, 22.55], [-7.03, 3.28, 22.54], [-10.0, 0.01, 23.37], [-9.37, 3.27, 23.37], [-7.46, 3.28, 24.55], [-11.91, 0.01, 24.55], [-8.96, 0.0, 24.62], [-10.42, 3.28, 24.62], [-7.85, 5.36, 24.63], [-11.52, 4.48, 24.63], [-7.84, 1.2, 24.66], [-11.53, 2.09, 24.66], [-9.27, 3.28, 25.76], [-10.1, 0.0, 25.76], [-5.69, 4.44, 37.78], [-4.54, 5.34, 35.77], [-4.23, 3.91, 33.74], [-5.61, 4.32, 31.72], [-4.45, 5.19, 29.67], [-4.12, 3.72, 27.67], [-7.39, 6.31, 37.78], [-6.24, 0.66, 35.77], [-5.93, 5.78, 33.74], [-7.33, 6.2, 31.71], [-6.16, 0.52, 29.7], [-5.9, 5.59, 27.7], [-6.54, 2.1, 37.78], [-5.39, 3.0, 35.77], [-5.08, 1.57, 33.74], [-6.47, 1.99, 31.7], [-5.28, 2.86, 29.68], [-5.05, 1.38, 27.67], [-9.95, 5.84, 37.78], [-8.79, 0.19, 35.77], [-8.49, 5.31, 33.74], [-9.88, 5.73, 31.72], [-8.72, 0.06, 29.68], [-8.33, 5.15, 27.71], [-9.1, 1.63, 37.78], [-7.94, 2.53, 35.77], [-7.63, 1.1, 33.74], [-9.03, 1.51, 31.72], [-7.88, 2.39, 29.68], [-7.49, 0.93, 27.64], [-8.25, 3.97, 37.78], [-7.09, 4.87, 35.77], [-6.78, 3.44, 33.74], [-8.18, 3.85, 31.72], [-7.01, 4.72, 29.73], [-6.67, 3.27, 27.68], [-0.58, 5.37, 37.78], [-11.35, 6.28, 35.77], [-11.04, 4.85, 33.74], [-0.52, 5.27, 31.71], [-11.27, 6.15, 29.7], [-11.02, 4.67, 27.71], [-11.65, 1.16, 37.78], [-10.5, 2.06, 35.77], [-10.19, 0.63, 33.74], [-11.58, 1.05, 31.71], [-10.41, 1.92, 29.65], [-10.12, 0.45, 27.67], [-10.8, 3.5, 37.78], [-9.65, 4.4, 35.77], [-9.34, 2.97, 33.74], [-10.72, 3.38, 31.71], [-9.57, 4.27, 29.68], [-9.24, 2.82, 27.67], [-3.14, 4.91, 37.78], [-1.98, 5.81, 35.77], [-1.67, 4.38, 33.74], [-3.07, 4.79, 31.73], [-1.94, 5.67, 29.68], [-1.54, 4.24, 27.69], [-2.28, 0.69, 37.78], [-1.13, 1.59, 35.77], [-0.82, 0.16, 33.74], [-2.22, 0.58, 31.72], [-1.05, 1.46, 29.7], [-0.76, 0.0, 27.68], [-1.43, 3.03, 37.78], [-0.28, 3.94, 35.77], [-11.89, 2.5, 33.74], [-1.36, 2.92, 31.72], [-0.19, 3.8, 29.71], [-11.87, 2.34, 27.64], [-4.84, 0.22, 37.78], [-3.68, 1.13, 35.77], [-3.37, 6.25, 33.74], [-4.76, 0.1, 31.71], [-3.61, 0.99, 29.68], [-3.3, 6.1, 27.67], [-3.99, 2.56, 37.78], [-2.83, 3.47, 35.77], [-2.52, 2.04, 33.74], [-3.91, 2.44, 31.72], [-2.75, 3.33, 29.7], [-2.38, 1.88, 27.68]], "relaxed_positions_A": [[-1.24, 3.28, 7.02], [-0.25, 0.0, 7.02], [-4.54, 6.56, 8.25], [-2.91, 3.28, 8.25], [-6.0, 3.28, 8.08], [-1.46, 6.55, 8.08], [-4.85, 2.09, 8.07], [-2.6, 1.18, 8.07], [-4.85, 4.46, 8.07], [-2.6, 5.37, 8.07], [-0.48, 6.56, 9.42], [-1.02, 3.28, 9.43], [-4.08, 6.56, 10.27], [-3.38, 3.28, 10.27], [-1.47, 3.28, 11.48], [-5.98, 6.56, 11.48], [-2.99, 6.56, 11.48], [-4.46, 3.28, 11.49], [-1.92, 5.34, 11.49], [-5.53, 4.49, 11.49], [-1.92, 1.21, 11.49], [-5.54, 2.06, 11.49], [-3.4, 3.28, 12.7], [-4.06, 6.56, 12.7], [-1.08, 3.28, 13.55], [-0.41, 6.56, 13.55], [-4.47, 6.56, 14.76], [-2.98, 3.28, 14.76], [-5.96, 3.28, 14.76], [-1.49, 6.56, 14.76], [-4.89, 2.07, 14.76], [-2.57, 1.21, 14.76], [-4.89, 4.49, 14.76], [-2.57, 5.34, 14.76], [-0.41, 0.0, 15.98], [-1.08, 3.28, 15.98], [-4.06, 6.56, 16.83], [-3.4, 3.28, 16.83], [-1.49, 3.28, 18.04], [-5.96, 6.56, 18.04], [-2.98, 6.56, 18.04], [-4.47, 3.28, 18.04], [-1.9, 5.34, 18.04], [-5.55, 4.49, 18.04], [-1.9, 1.21, 18.04], [-5.55, 2.07, 18.04], [-3.4, 3.28, 19.26], [-4.06, 6.56, 19.26], [-1.08, 3.28, 20.11], [-0.41, 6.56, 20.11], [-4.47, 0.0, 21.32], [-2.99, 3.28, 21.32], [-5.97, 3.28, 21.33], [-1.48, 0.0, 21.33], [-4.89, 2.06, 21.32], [-2.56, 1.21, 21.32], [-4.89, 4.49, 21.32], [-2.56, 5.34, 21.32], [-0.41, 0.01, 22.54], [-1.08, 3.28, 22.55], [-4.05, 0.0, 23.38], [-3.4, 3.28, 23.38], [-1.51, 3.28, 24.6], [-5.95, 6.55, 24.61], [-2.99, 0.0, 24.62], [-4.46, 3.28, 24.62], [-1.89, 5.36, 24.6], [-5.56, 4.48, 24.6], [-1.9, 1.21, 24.61], [-5.55, 2.07, 24.61], [-3.35, 3.29, 25.79], [-4.1, -0.01, 25.79], [-7.2, 3.28, 7.02], [-6.21, 0.0, 7.02], [-10.51, 6.56, 8.25], [-8.87, 3.28, 8.25], [-0.04, 3.28, 8.08], [-7.42, 6.55, 8.08], [-10.82, 2.09, 8.07], [-8.56, 1.18, 8.07], [-10.82, 4.46, 8.07], [-8.56, 5.37, 8.07], [-6.44, 6.56, 9.42], [-6.98, 3.28, 9.43], [-10.04, 6.56, 10.27], [-9.34, 3.28, 10.27], [-7.43, 3.28, 11.48], [-0.02, 6.56, 11.48], [-8.95, 6.56, 11.48], [-10.43, 3.28, 11.49], [-7.88, 5.34, 11.49], [-11.5, 4.49, 11.49], [-7.88, 1.21, 11.49], [-11.5, 2.06, 11.49], [-9.36, 3.28, 12.7], [-10.02, 6.56, 12.7], [-7.04, 3.28, 13.55], [-6.38, 6.56, 13.55], [-10.43, 6.56, 14.76], [-8.94, 3.28, 14.76], [-11.92, 3.28, 14.76], [-7.45, 6.56, 14.76], [-10.85, 2.07, 14.76], [-8.53, 1.21, 14.76], [-10.85, 4.49, 14.76], [-8.53, 5.34, 14.76], [-6.38, 0.0, 15.98], [-7.04, 3.28, 15.98], [-10.02, 6.56, 16.83], [-9.36, 3.28, 16.83], [-7.45, 3.28, 18.04], [-11.92, 6.56, 18.04], [-8.94, 6.56, 18.04], [-10.43, 3.28, 18.04], [-7.87, 5.34, 18.04], [-11.51, 4.49, 18.04], [-7.87, 1.21, 18.04], [-11.51, 2.07, 18.04], [-9.36, 3.28, 19.26], [-10.02, 6.56, 19.26], [-7.04, 3.28, 20.11], [-6.38, 6.56, 20.11], [-10.43, 0.0, 21.32], [-8.95, 3.28, 21.32], [-0.01, 3.28, 21.33], [-7.45, 6.56, 21.33], [-10.86, 2.07, 21.32], [-8.52, 1.21, 21.32], [-10.86, 4.49, 21.32], [-8.52, 5.34, 21.32], [-6.37, -0.0, 22.55], [-7.05, 3.27, 22.54], [-10.0, 0.01, 23.36], [-9.38, 3.27, 23.36], [-7.46, 3.28, 24.6], [-11.91, 0.0, 24.6], [-8.95, 0.0, 24.61], [-10.42, 3.28, 24.61], [-7.86, 5.35, 24.61], [-11.52, 4.49, 24.61], [-7.84, 1.2, 24.62], [-11.53, 2.08, 24.62], [-9.28, 3.26, 25.75], [-10.1, 0.02, 25.75], [-5.71, 4.44, 37.81], [-4.55, 5.34, 35.8], [-4.24, 3.91, 33.78], [-5.62, 4.32, 31.74], [-4.46, 5.19, 29.69], [-4.13, 3.71, 27.69], [-7.41, 6.31, 37.81], [-6.26, 0.66, 35.8], [-5.95, 5.78, 33.78], [-7.34, 6.2, 31.74], [-6.16, 0.51, 29.73], [-5.91, 5.58, 27.7], [-6.56, 2.1, 37.81], [-5.4, 3.0, 35.8], [-5.09, 1.57, 33.78], [-6.48, 1.98, 31.73], [-5.29, 2.86, 29.71], [-5.06, 1.38, 27.71], [-9.97, 5.84, 37.81], [-8.81, 0.19, 35.8], [-8.5, 5.31, 33.78], [-9.88, 5.72, 31.75], [-8.72, 0.05, 29.7], [-8.33, 5.14, 27.74], [-9.11, 1.63, 37.81], [-7.96, 2.53, 35.8], [-7.65, 1.1, 33.78], [-9.04, 1.51, 31.74], [-7.88, 2.38, 29.7], [-7.5, 0.93, 27.67], [-8.26, 3.97, 37.81], [-7.11, 4.87, 35.8], [-6.8, 3.44, 33.78], [-8.19, 3.85, 31.75], [-7.01, 4.71, 29.75], [-6.68, 3.26, 27.68], [-0.6, 5.37, 37.81], [-11.37, 6.28, 35.8], [-11.06, 4.85, 33.78], [-0.52, 5.26, 31.74], [-11.27, 6.14, 29.72], [-11.03, 4.66, 27.74], [-11.67, 1.16, 37.81], [-10.51, 2.06, 35.8], [-10.2, 0.63, 33.78], [-11.58, 1.05, 31.74], [-10.42, 1.92, 29.67], [-10.12, 0.43, 27.69], [-10.82, 3.5, 37.81], [-9.66, 4.4, 35.8], [-9.35, 2.97, 33.78], [-10.73, 3.38, 31.74], [-9.57, 4.27, 29.7], [-9.24, 2.81, 27.68], [-3.15, 4.91, 37.81], [-2.0, 5.81, 35.8], [-1.69, 4.38, 33.78], [-3.08, 4.79, 31.75], [-1.93, 5.67, 29.7], [-1.53, 4.23, 27.7], [-2.3, 0.69, 37.81], [-1.14, 1.59, 35.8], [-0.84, 0.16, 33.78], [-2.23, 0.57, 31.74], [-1.05, 1.44, 29.73], [-0.76, -0.0, 27.68], [-1.45, 3.03, 37.81], [-0.29, 3.94, 35.8], [-11.91, 2.5, 33.78], [-1.37, 2.92, 31.75], [-0.2, 3.78, 29.74], [-11.87, 2.33, 27.67], [-4.86, 0.22, 37.81], [-3.7, 1.13, 35.8], [-3.39, 6.25, 33.78], [-4.77, 0.1, 31.74], [-3.61, 0.99, 29.69], [-3.3, 6.09, 27.68], [-4.0, 2.56, 37.81], [-2.85, 3.47, 35.8], [-2.54, 2.04, 33.78], [-3.92, 2.44, 31.75], [-2.75, 3.33, 29.72], [-2.38, 1.87, 27.72]], "largest_force_eV_per_A": 0.025}, "notes_on_the_results": {"known_limit": "Against measurements of liquid metals on crystals with a gap, this method's works of separation did worse than predicting no change. They are those of ideal, clean faces, and can be many times the measured ones, above all on diamond, SiC and nitrides. "}, "run_times": ["structure search with the learned potential PET-MAD and D3 (228 atoms): 577 s on 16 vCPUs (AMD EPYC).", "r²SCAN+rVV10 potentials and edges of a bulk crystal in our DFT code (12 atoms): 7 s on 16 vCPUs (AMD EPYC).", "HSE06 band edges of a bulk crystal in our DFT code (12 atoms): 29 s on 16 vCPUs (Intel Xeon).", "r²SCAN+rVV10 relaxation of a slab in our DFT code, 3 runs (84 to 228 atoms): 108 to 3,249 s each on 16 vCPUs (AMD EPYC, Intel Xeon).", "r²SCAN+rVV10 single point of a slab in our DFT code (228 atoms): 420 s on 60 vCPUs (AMD EPYC).", "r²SCAN+rVV10 single point of a slab in our DFT code, 2 runs (84 to 144 atoms): 157 to 199 s each on 16 vCPUs (AMD EPYC)."]}